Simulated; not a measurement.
{"film": "amorphous InGaZnO₄ of low density (5.53 g/cm³)", "defect": "one F in place of an O", "series": "F atoms in place of O in amorphous InGaZnO₄ of low density (5.53 g/cm³), from site to site", "method": "Plane-wave PAW DFT in our DFT code, at the one k-point (¼, ¼, ¼) and at the film's own fixed lattice. r²SCAN found the structures, with the middle of a smooth cutoff at 330 eV in the searches and then at 540 eV. HSE06, DD-PBE0 and HISS are single points at those structures, at 510 eV. DD-PBE0 has 1/ε∞ = 0.292 of exact exchange, by the film's calculated ε∞, and HISS is a double range-separated hybrid. An even number of electrons was relaxed without spin, and then tested for a lower magnetic state in r²SCAN, but not in the hybrids. \"HSE06, relaxed\" is no single point, but has each structure converged again in HSE06. At each charge DFT relaxed starting structures about the site. Where a first round of those gave a form of the wanted sort, with an even number of electrons, a learned potential proposed more. The lowest form of that sort was taken, which needn't be the lowest in the cell. Where hops were searched, it then settled, step by step, into any lower minimum that it reaches with its charge kept, either over less than 0.2 eV or, if that minimum is no hop away, by a way no higher than its lowest hop. The film wasn't annealed about it. At +1 it's the ion F⁻ at the chosen O's site, or within 2.5 Å of it. At −1, r²SCAN searched for a form that traps two further electrons on metals, of which one lies within 4.2 Å of that site or of the ion. Where there is none, or the level (+1/−1) lies over the conduction edge, it's a shallow donor as far as this search shows, and any such trap is at most metastable. Its starts had the ion at or beside its site, so that form and level are for an ion that has had no time to diffuse away. Parting into a neutral vacancy and a distant ion is often lower, and is estimated apart, where both were calculated. That adds the vacancy's formation energy to that of the added ion that is its cell's lowest in r²SCAN, with no interaction or barrier. Charge 0 wasn't searched, since all three traps of one electron that we tested gave it to the band in a larger cell. A hop moves the defect by over 1.5 Å, or changes which anions are bonded to each other. It keeps its charge all the way, and in r²SCAN has a barrier back of at least 0.15 eV. Ways on which the charge leaves for a band weren't aimed at, and don't count. A move of under 2.5 Å counts only if the ion both loses a metal and gains one. Changing places with an O was hardly searched. A hop may only cross the void that it's in, and leaving that can take several times as much, so the lowest doesn't show how mobile it is. Its hops were aimed at places between the film's atoms. Most leave its own site vacant, though an O may move in. Those by way of a second vacancy, which may be far lower, weren't searched. A hop's barrier is r²SCAN's highest saddle over the start, with no zero-point energy or correction for images. Where it has several, those within 0.1 eV of that one were tested too, and some lower ones, as where its prefactor is large. Its rate adds the waiting time over any of them that lengthens the wait by a quarter or more in some method. An untested one may still be the slowest. A rate is along that one way, and counts no time in any minimum but the start. A hop's end may fall further. A single hop may be undone, so these aren't the activation energies of diffusion. Climbing-image nudged elastic bands (NEBs) ran towards the likeliest neighbouring minima. A saddle was sought at each hump, and any that converged was relaxed down both sides, until saddles, or NEBs with no hump, joined the two ends, or a few rounds had run. The lowest hops found are given, with each sort of end in turn. Rates are from harmonic transition-state theory with quantum modes and no thermal expansion, times Skodje and Truhlar's tunnelling factor for a parabolic barrier. A prefactor is one saddle's rate divided by exp(−barrier/kT), so it includes the zero-point energy, which the barrier leaves out. Every method's rate has r²SCAN's prefactor, in which any other mode within 15 cm⁻¹ of zero counts as 15. The modes are the whole cell's, at the lower cutoff. Structures and charges are r²SCAN's. A way that was still unjoined after a few rounds of NEBs was dropped, unless those put it under every joined hop, in which case more were run. In, Ga and Zn count as bonded to O, F or N within 2.65, 2.35 and 2.5 Å, and to Cl within 0.35 more. Two anions are bonded within 2.1 Å, or 2.3 with Cl. A metal's count of O leaves out an added O₂. Its bond to O is broken or made if it passes that length by 0.15 Å on both sides.", "film's_making": "The film is modelled by 8 cubic, periodic and stoichiometric cells of 168 atoms, with no surface and no hydrogen of their own. A learned potential cooled each from a melt, at 10 K/ps from 1,900 to 700 K, in a swollen box that it then released, which left it less dense, with wider voids. r²SCAN relaxed the cells to zero pressure, though a cube keeps a shear stress of about 1 GPa, and aged them: it put a vacancy (neutral, and +2) or a proton at each O, or a hydride beside each metal atom, relaxed, undid that and relaxed again, and kept any form that was over 0.04 eV lower with no O–O or metal–metal bond. A wider search can still find lower ones. A sputtered or ALD film isn't made so, and its structure may differ.", "known_errors": "At 14 sites of seven such defects in two compositions, r²SCAN's search was repeated with about twice the starts and paths. Two, of F and Cl in an O's place, found lower starts and hadn't ended. Of the others' 14 lowest barriers, eight stayed within 0.05 eV, and six fell, by 3 to 23%, so a lower hop is often missed. Converged again in cells four times as large, in r²SCAN at the lower cutoff, 13 barriers moved by 0.06 eV (root mean square; 4% of their mean), and one of them by about 20%. Another, which moves 26 atoms, didn't converge there. At the same structures, 94 r²SCAN barriers, none of them O₂'s, differed in VASP by 0.05 eV (root mean square; 4% of their mean), and the oxide ion's by 9%. Against the RPA at the same structures, 131 barriers of F, Cl, N₂ and the oxide ion differed by 8% in r²SCAN, 4% in HSE06, 5% in DD-PBE0 and 14% in HISS (root mean squares, over their mean of 1.3 eV). These defects' prefactors weren't tested, and nor was the harmonic approximation.", "lab_check": "We know of no measured barrier or rate that is surely this defect's, so these values are unchecked.", "cell": {"atoms": "In24 Ga24 Zn24 O96", "side_Å": 13.14, "film's_density_g/cm³": 5.53}, "site": "cell 7, site 136 (InGaZn), an O that was chosen at random, apart from its cell's others", "charges": [{"charge": "+1", "start": {"it_is": "a fluoride ion", "its_anions": [{"atom": "F", "its_metals_(and_how_many_O_each_has)": "Zn at 2.02 Å (3 O), In at 2.17 Å (4 O)", "Bader_charge_e": -0.79}]}, "search": "18 relaxations at neighbouring places, 13 NEBs and 7 saddles, some of which may be the same", "hops": [{"hop": "F moves to another place", "its_move_Å": 4.5, "its_metals": {"kept": "none", "lost": "InZn", "gained": "Ga2Zn"}, "from_its_site_at_the_start_and_the_end_Å": [0.2, 4.6], "an_O_ends_within_1_Å_of_where_it_was": false, "saddles_on_the_way": 2, "film's_change": {"furthest_move": "F by 4.50 Å", "move_over_0.5_Å": "1 F, 1 Zn, 2 O and 1 In", "bonds_broken": "1 Zn–O", "bonds_made": "1 In–O, 2 Ga–O and 1 Zn–O"}, "saddle": {"its_unstable_mode_moves_most": "F", "its_anions": [{"atom": "F", "its_metals_(and_how_many_O_each_has)": "Zn at 1.97 Å (3 O), Ga at 2.20 Å (4 O)", "Bader_charge_e": -0.81}], "atoms_within_3.5_Å_of_the_moving_F_xyz": "F 0.00 0.00 0.00; Zn -0.92 1.00 1.42; Ga -1.41 0.63 -1.57; Ga 1.61 -0.44 -1.85; O -0.11 -0.41 -2.48; O -2.02 1.55 -0.17; O 1.90 -1.68 -0.38; O 1.56 0.26 2.15; Ga 2.61 -0.38 0.74; O -1.77 -0.66 2.10; O 2.74 0.76 -0.82; In -1.06 -2.54 1.27; O -1.06 -3.10 -1.01", "imaginary_wavenumber_cm⁻¹": 101}, "end": {"it_is": "a fluoride ion", "its_anions": [{"atom": "F", "its_metals_(and_how_many_O_each_has)": "Ga at 2.09 Å (4 O), Ga at 2.10 Å (5 O), Zn at 2.24 Å (4 O)", "Bader_charge_e": -0.81}]}, "end_over_the_start_eV": {"r²SCAN": 1.23, "HSE06": 1.45, "DD-PBE0": 1.52, "HISS": 1.83, "HSE06, relaxed": 1.45}, "barrier's_range_across_methods": {"eV": 0.6, "percent_of_their_mean": 32}, "zero-point_change_eV": -0.1, "rates": {"100 °C": {"prefactor_THz": 400.0, "log10_of_the_rate_per_second": {"r²SCAN": -7.0, "HSE06": -9.8, "DD-PBE0": -10.9, "HISS": -15.0, "HSE06, relaxed": -9.6}, "range_in_decades": 8.1}, "250 °C": {"prefactor_THz": 250.0, "log10_of_the_rate_per_second": {"r²SCAN": -1.0, "HSE06": -3.0, "DD-PBE0": -3.8, "HISS": -6.7, "HSE06, relaxed": -2.9}, "range_in_decades": 5.8}, "400 °C": {"prefactor_THz": 210.0, "log10_of_the_rate_per_second": {"r²SCAN": 2.4, "HSE06": 0.8, "DD-PBE0": 0.2, "HISS": -2.1, "HSE06, relaxed": 0.9}, "range_in_decades": 4.5}}}]}], "note_on_the_runs": "A run of rough relaxations has up to four, with the time of all and the steps of the longest.", "run_times": ["rough r²SCAN relaxations of a search, in our DFT code, 5 runs (168 atoms): 425 to 2,356 s each on 4 vCPUs (AMD EPYC, Intel Xeon).", "rough r²SCAN bands, with their saddles and descents, in our DFT code, 13 runs (168 atoms): 321 to 4,677 s each on 4 vCPUs (AMD EPYC, AMD EPYC 9755, Intel Xeon).", "r²SCAN saddle search and single point, in our DFT code (168 atoms): 275 s on 8 vCPUs (AMD EPYC).", "single points in HSE06, DD-PBE0, HISS, with the search for lower states, in our DFT code, 2 runs (168 atoms): 40 to 44 s each on one H100.", "HSE06 saddle search and single point, in our DFT code (168 atoms): 70 s on one H100.", "r²SCAN relaxation and single point, in our DFT code (168 atoms): 242 s on 8 vCPUs (AMD EPYC 9755).", "HSE06 relaxation and single point, in our DFT code (168 atoms): 24 s on one H100.", "the whole cell's rough r²SCAN force constants, by finite differences, in our DFT code, 2 runs (168 atoms): 236 to 297 s each on one H100."]}